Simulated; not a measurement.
{"material": "P6₃/mmc BN(0001) on P4/nmm NaMgAs(001)", "family": "junctions of semiconductors and insulators", "design": {"substrate": "NaMgAs", "film": "BN", "fit": 1}, "method": "One abrupt interface between two stoichiometric slabs in vacuum, at 0 K, with the film strained to the substrate. Indices are on the axes of each space group's standard setting. Each crystal was relaxed beforehand in r²SCAN+rVV10 in VASP. The learned potential PET-MAD ranked its faces and endings, and with D3 chose the arrangement, and but for magnetic metals and some other magnets set the film's thinning and inner displacements and each slab's far face, which DFT holds as they are. r²SCAN+rVV10 in our DFT code (PAW, 480 eV, dipole correction) relaxed up to 6 Å on each side of the interface, and the same atoms of each slab alone, for up to three pairs of endings. The values are those of the pair with the highest work of separation less the cost of its two cuts, which is the potential's less what the bare slabs gain in DFT. Band edges are those of the unstrained bulk crystals in HSE06, plus any spin–orbit shift from r²SCAN in VASP, lined up by the atoms' potentials in each slab's middle, and followed to the interface along any field there.", "check_against_measurements": {"summary": "The valence offsets were compared with published measurements on 103 pairs, whatever face was measured, and the conduction offsets on 40, many of them derived from measured gaps. They were 0.91 and 0.93 eV off (root mean square). Half of the valence offsets were within 0.38 eV, but 19 missed by over 1 eV, and the worst by 3.9 eV. Sorted afterwards, those with a face that is said to be made neutral by a partly filled plane, or with a warning of a field, did no better than predicting no change, and those with a gap of over 6 eV were about 1.2 eV off. The work and the dipole are unchecked. About a fifth of the library was added after this comparison: most of its magnets, ordered alloys and semimetals, every crystal of over 24 atoms, and those with Pr, Nd or a noble gas.", "properties": {"valence offset": {"bar": "missed, with a mean error in a change of 0.92 eV, against a bar of 0.35 and 1.76 for predicting no change", "least_change_taken_as_resolved": "0.95 eV"}, "conduction offset": {"bar": "missed, with a mean error in a change of 0.70 eV, against a bar of 0.35 and 1.42 for predicting no change", "least_change_taken_as_resolved": "0.95 eV"}}}, "warnings": ["Nothing tests how far the two crystals would react in time, or whether this interface could be grown. Other faces, endings or oxygen contents can give very different values."], "substrate": {"formula": "NaMgAs", "space_group": "P4/nmm", "lattice_lengths_A": [4.365, 4.365, 7.084], "face": "(001)", "cells_in_the_ending": 1, "outer_planes_before_relaxing": "Na, As at 1.0 Å, Mg₂ at 2.6 Å", "on_the_relaxed_bare_face": "each element's outermost atom lies at a depth of 0.0 Å for Na, 0.9 Å for As and 2.5 Å for Mg", "hse06_gap_eV": 1.76, "r2scan_rvv10_gap_without_spin_orbit_coupling_eV": 1.73, "spin_orbit_coupling_included": true, "bare_ionisation_energy_eV": 3.2, "bare_electron_affinity_eV": 1.44}, "film": {"formula": "BN", "space_group": "P6_3/mmc", "lattice_lengths_A": [2.502, 2.502, 6.471], "face": "(0001)", "cells_in_the_ending": 1, "outer_planes_before_relaxing": "BN, BN at 3.2 Å", "on_the_relaxed_bare_face": "each element's outermost atom lies at a depth of 0.0 Å for B and 0.0 Å for N", "note": "The lattice lengths are the unstrained crystal's, and the bare levels the strained film's.", "hse06_gap_eV": 5.52, "r2scan_rvv10_gap_without_spin_orbit_coupling_eV": 4.72, "spin_orbit_coupling_included": false, "bare_ionisation_energy_eV": 6.65, "bare_electron_affinity_eV": 1.13}, "fit": "14 cells of BN(0001) on 4 of NaMgAs(001), with [1-100] along [100], in 76.2 Å² and 240 atoms; the film is strained by +0.7% and −0.3% in the plane and +0.5% along its normal", "values": {"valence_offset_eV": -3.7, "conduction_offset_eV": 0.06, "work_of_separation_J_per_m2": 0.28, "shortest_distance_across_A": 2.82, "interface_dipole_eV": -0.25, "alignment": "between types I and II, as the two conduction edges are nearly level"}, "standard_errors": {}, "definitions": {"valence_offset_eV": "The film's valence edge less the substrate's.", "conduction_offset_eV": "The film's conduction edge less the substrate's.", "work_of_separation_J_per_m2": "The energy to part the interface into two relaxed slabs, with the film still strained.", "shortest_distance_across_A": "The shortest distance between an atom of the substrate and one of the film.", "interface_dipole_eV": "How far joining raises the film's levels against the substrate's, from where a common vacuum level puts them."}, "search": ["the learned potential PET-MAD, with D3's dispersion, relaxed 32 placings, and has a work of separation of 0.33 J/m² for this one", "NaMgAs ends, before relaxing and in one cell of its face, in Na, As at 1.0 Å, Mg₂ at 2.6 Å", "BN ends, before relaxing and in one cell of its face, in BN, BN at 3.2 Å"], "other_endings": [], "bonding": "shortest distance across 2.82 Å (N–Na, the film's atom first); contacts within 1.17 times their covalent radii and 0.7 Å of both atoms' shortest: none", "structure": {"cell_A": [[4.365, 0.0, 0.0], [0.0, 17.461, 0.0], [0.0, 0.0, 51.84]], "symbols": "Na As Mg Mg As Na Na As Mg Mg As Na Na As Mg Mg As Na Na As Mg Mg As Na Na As Mg Mg As Na Na As Mg Mg As Na Na As Mg Mg As Na Na As Mg Mg As Na Na As Mg Mg As Na Na As Mg Mg As Na Na As Mg Mg As Na Na As Mg Mg As Na B N B N B N B N B N B N B N B N B N B N B N B N B N B N B N B N B N B N B N B N B N B N B N B N B N B N B N B N B N B N B N B N B N B N B N B N B N B N B N B N B N B N B N B N B N B N B N B N B N B N B N B N B N B N B N B N B N B N B N B N B N B N B N B N B N B N B N B N B N B N B N B N B N B N B N B N B N B N B N B N B N B N B N B N", "substrate_atoms": 72, "positions_from_the_learned_potential_A": [[4.36, 2.19, 6.71], [2.17, 0.0, 7.63], [4.35, 17.46, 9.19], [2.17, 2.18, 9.19], [4.36, 2.18, 10.72], [2.18, 0.0, 11.73], [0.0, 2.18, 13.64], [2.18, 0.0, 14.69], [0.0, 0.0, 16.23], [2.18, 2.18, 16.23], [0.0, 2.18, 17.77], [2.18, 0.0, 18.82], [0.0, 2.18, 20.72], [2.19, 17.46, 21.72], [0.0, 17.46, 23.26], [2.18, 2.18, 23.25], [4.36, 2.19, 24.79], [2.17, 0.0, 25.74], [4.36, 6.55, 6.71], [2.17, 4.37, 7.63], [4.35, 4.36, 9.19], [2.17, 6.55, 9.19], [4.36, 6.55, 10.72], [2.18, 4.37, 11.73], [0.0, 6.55, 13.64], [2.18, 4.37, 14.69], [0.0, 4.37, 16.23], [2.18, 6.55, 16.23], [0.0, 6.55, 17.77], [2.18, 4.37, 18.82], [0.0, 6.55, 20.72], [2.18, 4.37, 21.71], [4.36, 4.37, 23.25], [2.18, 6.55, 23.25], [4.36, 6.54, 24.8], [2.13, 4.36, 25.71], [4.36, 10.92, 6.71], [2.17, 8.73, 7.63], [4.35, 8.73, 9.19], [2.17, 10.91, 9.19], [4.36, 10.92, 10.72], [2.18, 8.73, 11.73], [0.0, 10.91, 13.64], [2.18, 8.73, 14.69], [0.0, 8.73, 16.23], [2.18, 10.91, 16.23], [0.0, 10.91, 17.77], [2.18, 8.73, 18.82], [0.0, 10.91, 20.72], [2.19, 8.73, 21.72], [0.0, 8.73, 23.26], [2.19, 10.92, 23.26], [0.01, 10.92, 24.8], [2.17, 8.72, 25.74], [4.36, 15.28, 6.71], [2.17, 13.1, 7.63], [4.35, 13.1, 9.19], [2.17, 15.28, 9.19], [4.36, 15.28, 10.72], [2.18, 13.1, 11.73], [0.0, 15.28, 13.64], [2.18, 13.1, 14.69], [0.0, 13.1, 16.23], [2.18, 15.28, 16.23], [0.0, 15.28, 17.77], [2.18, 13.1, 18.82], [0.0, 15.28, 20.72], [2.19, 13.1, 21.72], [0.01, 13.1, 23.26], [2.19, 15.28, 23.26], [0.01, 15.28, 24.8], [2.23, 13.09, 25.77], [3.8, 5.63, 45.13], [3.07, 6.88, 45.13], [3.06, 6.87, 41.8], [3.79, 5.62, 41.8], [3.79, 5.64, 38.42], [3.06, 6.88, 38.42], [3.06, 6.88, 35.17], [3.79, 5.64, 35.17], [3.79, 5.63, 31.82], [3.05, 6.88, 31.81], [3.05, 6.86, 28.49], [3.79, 5.62, 28.5], [3.8, 8.13, 45.13], [3.07, 9.38, 45.13], [3.06, 9.36, 41.8], [3.79, 8.12, 41.8], [3.79, 8.13, 38.42], [3.06, 9.38, 38.42], [3.06, 9.38, 35.17], [3.79, 8.13, 35.17], [3.78, 8.13, 31.81], [3.05, 9.37, 31.8], [3.06, 9.36, 28.51], [3.78, 8.11, 28.49], [1.62, 6.88, 45.13], [0.89, 8.13, 45.13], [0.88, 8.11, 41.8], [1.61, 6.87, 41.8], [1.61, 6.88, 38.42], [0.88, 8.13, 38.42], [0.88, 8.13, 35.17], [1.61, 6.88, 35.17], [1.6, 6.88, 31.81], [0.87, 8.13, 31.81], [0.87, 8.11, 28.48], [1.6, 6.87, 28.48], [3.8, 10.62, 45.13], [3.07, 11.87, 45.13], [3.06, 11.86, 41.8], [3.79, 10.61, 41.8], [3.79, 10.63, 38.42], [3.06, 11.87, 38.42], [3.06, 11.87, 35.17], [3.79, 10.63, 35.17], [3.79, 10.62, 31.81], [3.05, 11.87, 31.8], [3.06, 11.85, 28.48], [3.79, 10.61, 28.53], [1.62, 9.38, 45.13], [0.89, 10.62, 45.13], [0.88, 10.61, 41.8], [1.61, 9.36, 41.8], [1.61, 9.38, 38.42], [0.88, 10.63, 38.42], [0.88, 10.63, 35.17], [1.61, 9.38, 35.17], [1.6, 9.38, 31.81], [0.87, 10.62, 31.8], [0.87, 10.61, 28.46], [1.6, 9.36, 28.43], [3.8, 13.12, 45.13], [3.07, 14.36, 45.13], [3.06, 14.35, 41.8], [3.79, 13.1, 41.8], [3.79, 13.12, 38.42], [3.06, 14.37, 38.42], [3.06, 14.37, 35.17], [3.79, 13.12, 35.17], [3.78, 13.12, 31.8], [3.05, 14.36, 31.8], [3.06, 14.36, 28.48], [3.78, 13.1, 28.44], [1.62, 11.87, 45.13], [0.89, 13.12, 45.13], [0.88, 13.1, 41.8], [1.61, 11.86, 41.8], [1.61, 11.87, 38.42], [0.88, 13.12, 38.42], [0.88, 13.12, 35.17], [1.61, 11.87, 35.17], [1.6, 11.87, 31.8], [0.87, 13.12, 31.79], [0.87, 13.1, 28.45], [1.6, 11.86, 28.43], [3.8, 15.61, 45.13], [3.07, 16.86, 45.13], [3.06, 16.85, 41.8], [3.79, 15.6, 41.8], [3.79, 15.62, 38.42], [3.06, 16.86, 38.42], [3.06, 16.86, 35.17], [3.79, 15.61, 35.17], [3.78, 15.61, 31.8], [3.05, 16.86, 31.8], [3.06, 16.84, 28.5], [3.78, 15.6, 28.53], [1.62, 14.36, 45.13], [0.89, 15.61, 45.13], [0.88, 15.6, 41.8], [1.61, 14.35, 41.8], [1.61, 14.37, 38.42], [0.88, 15.62, 38.42], [0.88, 15.61, 35.17], [1.61, 14.37, 35.17], [1.6, 14.36, 31.8], [0.87, 15.61, 31.8], [0.87, 15.6, 28.46], [1.6, 14.35, 28.43], [3.8, 0.64, 45.13], [3.07, 1.89, 45.13], [3.06, 1.88, 41.8], [3.79, 0.63, 41.8], [3.79, 0.65, 38.42], [3.06, 1.9, 38.42], [3.06, 1.89, 35.17], [3.79, 0.65, 35.17], [3.78, 0.64, 31.81], [3.05, 1.89, 31.81], [3.06, 1.88, 28.49], [3.78, 0.63, 28.49], [1.62, 16.86, 45.13], [0.89, 0.64, 45.13], [0.88, 0.63, 41.8], [1.61, 16.85, 41.8], [1.61, 16.86, 38.42], [0.88, 0.65, 38.42], [0.88, 0.65, 35.17], [1.61, 16.86, 35.17], [1.6, 16.86, 31.81], [0.87, 0.64, 31.8], [0.87, 0.63, 28.48], [1.6, 16.84, 28.43], [3.8, 3.14, 45.13], [3.07, 4.39, 45.13], [3.06, 4.37, 41.8], [3.79, 3.13, 41.8], [3.79, 3.14, 38.42], [3.06, 4.39, 38.42], [3.06, 4.39, 35.17], [3.79, 3.14, 35.17], [3.78, 3.14, 31.82], [3.05, 4.38, 31.81], [3.06, 4.37, 28.48], [3.79, 3.12, 28.51], [1.62, 1.89, 45.13], [0.89, 3.14, 45.13], [0.88, 3.13, 41.8], [1.61, 1.88, 41.8], [1.61, 1.9, 38.42], [0.88, 3.14, 38.42], [0.88, 3.14, 35.17], [1.61, 1.89, 35.17], [1.6, 1.89, 31.81], [0.87, 3.14, 31.81], [0.87, 3.12, 28.46], [1.61, 1.88, 28.48], [1.62, 4.39, 45.13], [0.89, 5.63, 45.13], [0.88, 5.62, 41.8], [1.61, 4.37, 41.8], [1.61, 4.39, 38.42], [0.88, 5.64, 38.42], [0.88, 5.64, 35.17], [1.61, 4.39, 35.17], [1.6, 4.39, 31.82], [0.87, 5.63, 31.81], [0.87, 5.62, 28.46], [1.6, 4.37, 28.38]], "relaxed_positions_A": [[4.36, 2.19, 6.71], [2.17, 0.0, 7.63], [4.35, 17.46, 9.19], [2.17, 2.18, 9.19], [4.36, 2.18, 10.72], [2.18, 0.0, 11.73], [0.0, 2.18, 13.64], [2.18, 0.0, 14.69], [0.0, 0.0, 16.23], [2.18, 2.18, 16.23], [0.0, 2.18, 17.77], [2.18, 0.0, 18.82], [0.0, 2.18, 20.72], [2.17, 17.46, 21.75], [-0.01, 17.46, 23.28], [2.17, 2.18, 23.28], [4.35, 2.18, 24.85], [2.16, 0.01, 25.75], [4.36, 6.55, 6.71], [2.17, 4.37, 7.63], [4.35, 4.36, 9.19], [2.17, 6.55, 9.19], [4.36, 6.55, 10.72], [2.18, 4.37, 11.73], [0.0, 6.55, 13.64], [2.18, 4.37, 14.69], [0.0, 4.37, 16.23], [2.18, 6.55, 16.23], [0.0, 6.55, 17.77], [2.18, 4.37, 18.82], [0.0, 6.55, 20.72], [2.16, 4.37, 21.75], [4.35, 4.37, 23.28], [2.17, 6.55, 23.28], [4.35, 6.55, 24.85], [2.13, 4.37, 25.74], [4.36, 10.92, 6.71], [2.17, 8.73, 7.63], [4.35, 8.73, 9.19], [2.17, 10.91, 9.19], [4.36, 10.92, 10.72], [2.18, 8.73, 11.73], [0.0, 10.91, 13.64], [2.18, 8.73, 14.69], [0.0, 8.73, 16.23], [2.18, 10.91, 16.23], [0.0, 10.91, 17.77], [2.18, 8.73, 18.82], [0.0, 10.91, 20.72], [2.17, 8.73, 21.75], [-0.01, 8.73, 23.29], [2.17, 10.92, 23.29], [-0.01, 10.91, 24.86], [2.16, 8.73, 25.75], [4.36, 15.28, 6.71], [2.17, 13.1, 7.63], [4.35, 13.1, 9.19], [2.17, 15.28, 9.19], [4.36, 15.28, 10.72], [2.18, 13.1, 11.73], [0.0, 15.28, 13.64], [2.18, 13.1, 14.69], [0.0, 13.1, 16.23], [2.18, 15.28, 16.23], [0.0, 15.28, 17.77], [2.18, 13.1, 18.82], [0.0, 15.28, 20.72], [2.18, 13.1, 21.75], [-0.01, 13.1, 23.29], [2.17, 15.28, 23.29], [-0.01, 15.28, 24.86], [2.18, 13.1, 25.77], [3.81, 5.63, 45.07], [3.08, 6.88, 45.07], [3.07, 6.87, 41.74], [3.8, 5.62, 41.74], [3.8, 5.64, 38.36], [3.07, 6.88, 38.36], [3.07, 6.88, 35.11], [3.8, 5.64, 35.11], [3.79, 5.63, 31.82], [3.05, 6.88, 31.82], [3.07, 6.87, 28.56], [3.8, 5.62, 28.59], [3.81, 8.13, 45.07], [3.08, 9.38, 45.07], [3.07, 9.36, 41.74], [3.8, 8.11, 41.74], [3.8, 8.13, 38.36], [3.07, 9.38, 38.36], [3.07, 9.38, 35.11], [3.8, 8.13, 35.11], [3.79, 8.12, 31.81], [3.06, 9.37, 31.81], [3.08, 9.37, 28.56], [3.8, 8.12, 28.56], [1.62, 6.88, 45.07], [0.89, 8.13, 45.07], [0.89, 8.11, 41.74], [1.62, 6.87, 41.74], [1.62, 6.88, 38.36], [0.89, 8.13, 38.36], [0.89, 8.13, 35.11], [1.62, 6.88, 35.11], [1.6, 6.88, 31.81], [0.87, 8.12, 31.81], [0.88, 8.12, 28.54], [1.62, 6.87, 28.56], [3.81, 10.62, 45.07], [3.08, 11.87, 45.07], [3.07, 11.86, 41.74], [3.8, 10.61, 41.74], [3.8, 10.63, 38.36], [3.07, 11.87, 38.36], [3.07, 11.87, 35.11], [3.8, 10.63, 35.11], [3.79, 10.62, 31.81], [3.05, 11.87, 31.81], [3.07, 11.86, 28.55], [3.8, 10.61, 28.59], [1.62, 9.37, 45.07], [0.89, 10.62, 45.07], [0.89, 10.61, 41.74], [1.62, 9.36, 41.74], [1.62, 9.38, 38.36], [0.89, 10.63, 38.36], [0.89, 10.63, 35.11], [1.62, 9.38, 35.11], [1.6, 9.37, 31.81], [0.87, 10.62, 31.81], [0.88, 10.62, 28.51], [1.62, 9.36, 28.5], [3.81, 13.12, 45.07], [3.08, 14.36, 45.07], [3.07, 14.35, 41.74], [3.8, 13.1, 41.74], [3.8, 13.12, 38.36], [3.07, 14.37, 38.36], [3.07, 14.37, 35.11], [3.8, 13.12, 35.11], [3.79, 13.11, 31.8], [3.06, 14.36, 31.81], [3.07, 14.36, 28.55], [3.8, 13.11, 28.53], [1.62, 11.87, 45.07], [0.89, 13.12, 45.07], [0.89, 13.1, 41.74], [1.62, 11.86, 41.74], [1.62, 11.87, 38.36], [0.89, 13.12, 38.36], [0.89, 13.12, 35.11], [1.62, 11.87, 35.11], [1.6, 11.87, 31.81], [0.87, 13.11, 31.8], [0.89, 13.11, 28.53], [1.62, 11.86, 28.51], [3.81, 15.61, 45.07], [3.08, 16.86, 45.07], [3.07, 16.85, 41.74], [3.8, 15.6, 41.74], [3.8, 15.61, 38.36], [3.07, 16.86, 38.36], [3.07, 16.86, 35.11], [3.8, 15.61, 35.11], [3.79, 15.61, 31.81], [3.06, 16.86, 31.81], [3.08, 16.85, 28.56], [3.8, 15.6, 28.59], [1.62, 14.36, 45.07], [0.89, 15.61, 45.07], [0.89, 15.6, 41.74], [1.62, 14.35, 41.74], [1.62, 14.37, 38.36], [0.89, 15.61, 38.36], [0.89, 15.61, 35.11], [1.62, 14.37, 35.11], [1.6, 14.36, 31.8], [0.87, 15.61, 31.81], [0.88, 15.6, 28.51], [1.62, 14.35, 28.52], [3.81, 0.64, 45.07], [3.08, 1.89, 45.07], [3.07, 1.88, 41.74], [3.8, 0.63, 41.74], [3.8, 0.65, 38.36], [3.07, 1.9, 38.36], [3.07, 1.89, 35.11], [3.8, 0.65, 35.11], [3.79, 0.64, 31.81], [3.05, 1.89, 31.82], [3.07, 1.88, 28.56], [3.8, 0.63, 28.56], [1.62, 16.86, 45.07], [0.89, 0.64, 45.07], [0.89, 0.63, 41.74], [1.62, 16.85, 41.74], [1.62, 16.86, 38.36], [0.89, 0.65, 38.36], [0.89, 0.65, 35.11], [1.62, 16.86, 35.11], [1.6, 16.85, 31.81], [0.87, 0.64, 31.81], [0.89, 0.64, 28.54], [1.62, 16.85, 28.5], [3.81, 3.14, 45.07], [3.08, 4.39, 45.07], [3.07, 4.37, 41.74], [3.8, 3.13, 41.74], [3.8, 3.14, 38.36], [3.07, 4.39, 38.36], [3.07, 4.39, 35.11], [3.8, 3.14, 35.11], [3.78, 3.14, 31.82], [3.05, 4.38, 31.82], [3.08, 4.38, 28.58], [3.8, 3.13, 28.59], [1.62, 1.89, 45.07], [0.89, 3.14, 45.07], [0.89, 3.13, 41.74], [1.62, 1.88, 41.74], [1.62, 1.9, 38.36], [0.89, 3.14, 38.36], [0.89, 3.14, 35.11], [1.62, 1.89, 35.11], [1.6, 1.89, 31.81], [0.87, 3.14, 31.82], [0.88, 3.13, 28.55], [1.62, 1.88, 28.56], [1.62, 4.39, 45.07], [0.89, 5.63, 45.07], [0.89, 5.62, 41.74], [1.62, 4.37, 41.74], [1.62, 4.39, 38.36], [0.89, 5.64, 38.36], [0.89, 5.64, 35.11], [1.62, 4.39, 35.11], [1.6, 4.38, 31.82], [0.87, 5.63, 31.82], [0.89, 5.63, 28.55], [1.62, 4.38, 28.51]], "largest_force_eV_per_A": 0.045}, "run_times": ["structure search with the learned potential PET-MAD and D3 (240 atoms): 1,020 s on 16 vCPUs (AMD EPYC).", "r²SCAN+rVV10 potentials and edges of a bulk crystal in our DFT code, 2 runs (4 to 6 atoms): 3 to 4 s each on 16 vCPUs (AMD EPYC).", "HSE06 band edges of a bulk crystal in our DFT code, 2 runs (4 to 6 atoms): 4 to 12 s each on 16 vCPUs (AMD EPYC).", "r²SCAN+rVV10 relaxation of a slab in our DFT code, 3 runs (72 to 240 atoms): 60 to 696 s each on 16 vCPUs (AMD EPYC, Intel Xeon).", "r²SCAN+rVV10 single point of a slab in our DFT code, 3 runs (72 to 240 atoms): 55 to 254 s each on 16 vCPUs (Intel Xeon)."]}